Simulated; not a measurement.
{"series": "Adsorption of the compounds SiX4 on hydroxylated anatase TiO₂(001), with 4.7 terminal OH per nm²", "what_changes": "the ligands", "about": "These values are gathered from the members' own records, and the series may have further members that aren't given here. A pair of members is compared in the methods that have both. The methods disagree on it if two put it in opposite orders, each by more than any stated margin, and it's otherwise too close to tell if one is within that margin. Signs are counted likewise. A percentage is null where the mean size is within the margin. Agreement between methods doesn't show that they're right.", "quantities": [{"quantity": "adsorption energy, in eV", "methods_and_checks": ["Plane-wave PAW DFT, with one adsorbate in a periodic slab's cell. A learned potential proposed the poses, r²SCAN+rVV10 relaxed the best, and the other functionals took its lowest structure, which they relaxed again on metals and left as it was elsewhere, so another form may be lower in them. Each value is for the lowest structure found in which the adsorbate stays whole, counted from the clean slab and the free adsorbate, and is negative for binding. A member that reacted in every start, or in effect in its lowest structure, is missing. Reactions weren't searched for and no barrier was calculated, so a member with no remark on a lower product may be only metastable too. Members can also differ in their cell, as each one's coverage shows, and unlike surfaces in their slab's thickness and in how fully they're ended."], "members": [{"member": "SiH4", "note": "0.8 per nm²; no bond to the surface; its class is unchecked against measurements", "r²SCAN+rVV10": -0.26, "rev-vdW-DF2": -0.22, "RPBE-D3": -0.32, "HSE06-D3": -0.35, "ωB97M-V": -0.29}, {"member": "SiF4", "note": "0.8 per nm²; Si bonded to the surface's O at 1.66 Å; its class is unchecked against measurements; its own record has a doubt", "r²SCAN+rVV10": -1.14, "rev-vdW-DF2": -0.74, "RPBE-D3": -0.39, "HSE06-D3": -1.02, "ωB97M-V": -1.16}, {"member": "SiCl4", "note": "0.8 per nm²; Cl bonded to the surface's Ti at 2.48 Å, hydrogen-bonded; its class is unchecked against measurements", "r²SCAN+rVV10": -0.75, "rev-vdW-DF2": -0.45, "RPBE-D3": -0.19, "HSE06-D3": -0.85, "ωB97M-V": -0.77}, {"member": "SiBr4", "note": "0.8 per nm²; Br bonded to the surface's Ti at 2.63 Å, hydrogen-bonded; its class is unchecked against measurements", "r²SCAN+rVV10": -0.65, "rev-vdW-DF2": -0.33, "RPBE-D3": -0.2, "HSE06-D3": -0.82, "ωB97M-V": -0.67}, {"member": "SiI4", "note": "0.8 per nm²; hydrogen-bonded; its class is unchecked against measurements", "r²SCAN+rVV10": -0.68, "rev-vdW-DF2": -0.58, "RPBE-D3": -0.74, "HSE06-D3": -1.05, "ωB97M-V": -0.74}, {"member": "SiMe4", "note": "0.8 per nm²; no bond to the surface; its class is unchecked against measurements", "r²SCAN+rVV10": -0.46, "rev-vdW-DF2": -0.39, "RPBE-D3": -0.55, "HSE06-D3": -0.59, "ωB97M-V": -0.48}, {"member": "Si(OEt)4", "note": "0.8 per nm²; O bonded to the surface's Ti at 2.04 Å, hydrogen-bonded; its class is unchecked against measurements", "r²SCAN+rVV10": -1.8, "rev-vdW-DF2": -1.27, "RPBE-D3": -1.12, "HSE06-D3": -1.8, "ωB97M-V": -1.92}], "agreement": {"margin": 0.05, "all methods": {"on_each_member's_sign": {"agree": 7, "disagree": 0}, "on_each_pair's_order": {"agree": 12, "disagree": 7, "too_close_to_tell": 2}}, "rev-vdW-DF2 against r²SCAN+rVV10": {"on_each_member's_sign": {"agree": 7, "disagree": 0}, "on_each_pair's_order": {"agree": 18, "disagree": 2, "too_close_to_tell": 1}, "mean_difference": 0.251, "mean_absolute_difference_as_percent_of_the_mean_size": 30.7, "mean_absolute_difference_in_changes_between_members_as_percent_of_their_mean_size": 38.7}, "RPBE-D3 against r²SCAN+rVV10": {"on_each_member's_sign": {"agree": 7, "disagree": 0}, "on_each_pair's_order": {"agree": 12, "disagree": 7, "too_close_to_tell": 2}, "mean_difference": 0.319, "mean_absolute_difference_as_percent_of_the_mean_size": 46.2, "mean_absolute_difference_in_changes_between_members_as_percent_of_their_mean_size": 76.0}, "HSE06-D3 against r²SCAN+rVV10": {"on_each_member's_sign": {"agree": 7, "disagree": 0}, "on_each_pair's_order": {"agree": 17, "disagree": 1, "too_close_to_tell": 3}, "mean_difference": -0.106, "mean_absolute_difference_as_percent_of_the_mean_size": 17.1, "mean_absolute_difference_in_changes_between_members_as_percent_of_their_mean_size": 30.4}, "ωB97M-V against r²SCAN+rVV10": {"on_each_member's_sign": {"agree": 7, "disagree": 0}, "on_each_pair's_order": {"agree": 19, "disagree": 0, "too_close_to_tell": 2}, "mean_difference": -0.0414, "mean_absolute_difference_as_percent_of_the_mean_size": 5.1, "mean_absolute_difference_in_changes_between_members_as_percent_of_their_mean_size": 6.4}}}]}